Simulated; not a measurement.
{"title": "Electromigration through the bulk of Pd2Al3: activation energies and diffusion coefficients", "crystal": {"formula": "Pd2Al3", "structure": "D513", "space group": "P-3m1 (164)", "r²SCAN conventional cell's edges in Å, and its angles": [4.218, 4.218, 5.162, 90.0, 90.0, 119.999]}, "method": "Plane-wave PAW DFT in our DFT code, in a periodic cell of 135 sites, at the perfect crystal's lattice at 0 K, with no spin–orbit coupling or zero-point energy. The learned potential PET-MAD proposed the starting structures, and gives none of the values. Structures and vibrations are r²SCAN's, without spin, with 0.25 eV of Gaussian smearing and k-points about 0.25 Å⁻¹ apart. Energies are single points on an interpolated mesh that is three times as fine, extrapolated from 0.15 eV of smearing to none, each with a search for lower electronic and magnetic states at 0.41 Å⁻¹. PBEsol and RPBE take those structures, scaled to their own volumes of the crystal. The smooth cutoff's middle is 390 eV in r²SCAN and 360 eV in the others. Each energy is corrected to zero pressure, by r²SCAN's stress and bulk modulus. Saddles are from climbing-image elastic bands, and each carrier counts only the lowest routes that were found.", "lab_check": "This method missed its lab check. The main method differed from the measured values of 12 energies of vacancies' formation and migration by 12% on average; 5 elements' activation energies of self-diffusion by 3% on average; 5 elements' diffusion coefficients at high temperatures by a factor of 6.9 on average (all too low); 7 tracers' activation energies in compounds by 27% on average (5 too high); and 4 tracers' diffusion coefficients in compounds by a factor of 110 on average (all too low). Those are in Al, Co, Cu, Mo, MoSi2, Ni2Si, Ni3Al, NiAl, TiAl and W, and we found no firm value for Ru, Rh or Ir. Only the compounds' tracers were outside our limits. Compounds were taken as exactly stoichiometric, though a slight excess of one element can move their energies by more than these misses.", "our_tests": "In r²SCAN, in five or six crystals of high symmetry, cells of over twice the size moved 24 single defects' formation energies by 2% on average (0.13 eV at most), and 10 vacancies' barriers by 2% (0.08 eV). One of those cells' 9 searches for an interstitial missed its lowest form, by 0.2 eV. Denser k-points moved such energies by under 1% on average, and prefactors by up to threefold. A second search, on another potential, repeated 20 of 20 defects' barriers, and VASP's single points differed on 13 by under 1% on average (0.04 eV at most). A search can still miss a lower form or route. ", "about": "A current moves atoms by biasing their diffusion, and this gives that diffusion through the bulk, from the listed carriers alone. Their walks' count of parallel paths can be threefold off. A narrow line's surfaces and boundaries are usually faster. An activation energy is the slope of an Arrhenius plot at 300 °C, and includes the carrier's formation. An element's D is its drift speed under a unit force on its atoms, times kT. It counts only net transport. Cycles that swap like atoms add nothing to it, so a tracer can diffuse many times faster, with a lower activation energy. The faster element's drift first changes the composition, while a void needs whole formula units to leave, whose D is that with the composition kept. The divacancy has one vacancy of each element, and an antisite's vacancy is on the sites that the antisite has joined. Defects are dilute and in equilibrium, which a real film may be far from at 400 °C or less. All methods take their entropies from r²SCAN's classical harmonic vibrations, with any under 1.0 THz raised to that, and with an even thermal expansion to first order. Electrons' and spins' entropies are left out. A compound's formation energies are effective ones: the slope of the Arrhenius plot of a defect's number at 300 °C, at a fixed composition, which is about zero for the defect that holds an excess. An excess of either element is held in solution, though a real crystal may shed it as another phase. The temperatures stand for a working chip, an accelerated test and the hottest step in making its wiring, at zero pressure. The current's force isn't calculated here.", "carriers that rest as other defects, in r²SCAN": {"Pd antisite with a vacancy": "2 × Al vacancy and Pd interstitial"}, "by composition": {"stoichiometric": {"in the basal plane": {"each carrier's activation energy at its limiting saddle, eV": {"Al vacancy": {"r²SCAN": 3.12, "PBEsol": 3.09, "RPBE": 2.67}, "Pd vacancy": {"r²SCAN": 3.18, "PBEsol": 2.98, "RPBE": 2.7}, "Al antisite with a vacancy": {"r²SCAN": 3.44, "PBEsol": 3.14, "RPBE": 2.88}, "Pd antisite with a vacancy": {"r²SCAN": 5.4, "PBEsol": 5.37, "RPBE": 4.63}, "divacancy": {"r²SCAN": 4.1, "PBEsol": 3.98, "RPBE": 3.45}, "Al interstitial": {"r²SCAN": 1.67, "PBEsol": 1.34, "RPBE": 1.3}, "Pd interstitial": {"r²SCAN": 2.79, "PBEsol": 2.56, "RPBE": 2.36}}, "Al": {"set mainly, in r²SCAN at 300 °C, by the": "Al interstitial", "activation energy, eV": {"r²SCAN": 1.67, "PBEsol": 1.34, "RPBE": 1.3, "spread": "0.37 eV, or 26% of their mean size"}, "r²SCAN prefactor, cm²/s": 0.2, "r²SCAN activation volume, in atoms' volumes": -0.59, "log10 of D, in cm²/s": {"100 °C": {"r²SCAN": -23.3, "PBEsol": -18.8, "RPBE": -18.3, "spread": 5.0}, "300 °C": {"r²SCAN": -15.5, "PBEsol": -12.5, "RPBE": -12.2, "spread": 3.3}, "400 °C": {"r²SCAN": -13.3, "PBEsol": -10.8, "RPBE": -10.5, "spread": 2.8}}}, "Pd": {"set mainly, in r²SCAN at 300 °C, by the": "Pd interstitial", "activation energy, eV": {"r²SCAN": 2.8, "PBEsol": 2.56, "RPBE": 2.37, "spread": "0.43 eV, or 17% of their mean size"}, "r²SCAN prefactor, cm²/s": 2.0, "r²SCAN activation volume, in atoms' volumes": -0.19, "log10 of D, in cm²/s": {"100 °C": {"r²SCAN": -37.5, "PBEsol": -34.4, "RPBE": -31.7, "spread": 5.8}, "300 °C": {"r²SCAN": -24.3, "PBEsol": -22.3, "RPBE": -20.6, "spread": 3.7}, "400 °C": {"r²SCAN": -20.7, "PBEsol": -18.9, "RPBE": -17.5, "spread": 3.2}}}, "whole formula units": {"set mainly, in r²SCAN at 300 °C, by the": "Pd interstitial", "activation energy, eV": {"r²SCAN": 2.8, "PBEsol": 2.56, "RPBE": 2.37, "spread": "0.43 eV, or 17% of their mean size"}, "r²SCAN prefactor, cm²/s": 5.0, "r²SCAN activation volume, in atoms' volumes": -0.19, "log10 of D, in cm²/s": {"100 °C": {"r²SCAN": -37.1, "PBEsol": -34.0, "RPBE": -31.3, "spread": 5.8}, "300 °C": {"r²SCAN": -23.9, "PBEsol": -21.9, "RPBE": -20.2, "spread": 3.7}, "400 °C": {"r²SCAN": -20.3, "PBEsol": -18.5, "RPBE": -17.1, "spread": 3.2}}}}, "along c": {"each carrier's activation energy at its limiting saddle, eV": {"Al vacancy": {"r²SCAN": 3.16, "PBEsol": 3.1, "RPBE": 2.72}, "Pd vacancy": {"r²SCAN": 3.51, "PBEsol": 3.35, "RPBE": 3.02}, "Al antisite with a vacancy": {"r²SCAN": 4.1, "PBEsol": 3.87, "RPBE": 3.48}, "Pd antisite with a vacancy": {"r²SCAN": 5.33, "PBEsol": 5.37, "RPBE": 4.64}, "divacancy": {"r²SCAN": 4.37, "PBEsol": 4.19, "RPBE": 3.74}, "Al interstitial": {"r²SCAN": 1.2, "PBEsol": 0.92, "RPBE": 0.95}, "Pd interstitial": {"r²SCAN": 4.41, "PBEsol": 4.04, "RPBE": 3.75}}, "Al": {"set mainly, in r²SCAN at 300 °C, by the": "Al interstitial", "activation energy, eV": {"r²SCAN": 1.2, "PBEsol": 0.92, "RPBE": 0.95, "spread": "0.28 eV, or 27% of their mean size"}, "r²SCAN prefactor, cm²/s": 0.06, "r²SCAN activation volume, in atoms' volumes": -0.63, "log10 of D, in cm²/s": {"100 °C": {"r²SCAN": -17.4, "PBEsol": -13.7, "RPBE": -14.0, "spread": 3.7}, "300 °C": {"r²SCAN": -11.8, "PBEsol": -9.3, "RPBE": -9.6, "spread": 2.5}, "400 °C": {"r²SCAN": -10.2, "PBEsol": -8.1, "RPBE": -8.3, "spread": 2.1}}}, "Pd": {"set mainly, in r²SCAN at 300 °C, by the": "Pd vacancy", "activation energy, eV": {"r²SCAN": 3.51, "PBEsol": 3.35, "RPBE": 3.02, "spread": "0.50 eV, or 15% of their mean size"}, "r²SCAN prefactor, cm²/s": 1.0, "r²SCAN activation volume, in atoms' volumes": 0.95, "log10 of D, in cm²/s": {"100 °C": {"r²SCAN": -47.3, "PBEsol": -45.1, "RPBE": -40.6, "spread": 6.7}, "300 °C": {"r²SCAN": -30.7, "PBEsol": -29.3, "RPBE": -26.4, "spread": 4.3}, "400 °C": {"r²SCAN": -26.2, "PBEsol": -25.0, "RPBE": -22.4, "spread": 3.8}}}, "whole formula units": {"set mainly, in r²SCAN at 300 °C, by the": "Pd vacancy", "activation energy, eV": {"r²SCAN": 3.51, "PBEsol": 3.35, "RPBE": 3.02, "spread": "0.50 eV, or 15% of their mean size"}, "r²SCAN prefactor, cm²/s": 4.0, "r²SCAN activation volume, in atoms' volumes": 0.95, "log10 of D, in cm²/s": {"100 °C": {"r²SCAN": -46.9, "PBEsol": -44.7, "RPBE": -40.2, "spread": 6.7}, "300 °C": {"r²SCAN": -30.3, "PBEsol": -28.9, "RPBE": -26.0, "spread": 4.3}, "400 °C": {"r²SCAN": -25.8, "PBEsol": -24.6, "RPBE": -22.0, "spread": 3.8}}}}}, "0.2 at.% more Al": {"in the basal plane": {"each carrier's activation energy at its limiting saddle, eV": {"Al vacancy": {"r²SCAN": 3.35, "PBEsol": 3.34, "RPBE": 2.87}, "Pd vacancy": {"r²SCAN": 2.83, "PBEsol": 2.6, "RPBE": 2.4}, "Al antisite with a vacancy": {"r²SCAN": 2.5, "PBEsol": 2.14, "RPBE": 2.08}, "Pd antisite with a vacancy": {"r²SCAN": 6.22, "PBEsol": 6.25, "RPBE": 5.34}, "divacancy": {"r²SCAN": 3.98, "PBEsol": 3.85, "RPBE": 3.34}, "Al interstitial": {"r²SCAN": 1.43, "PBEsol": 1.09, "RPBE": 1.1}, "Pd interstitial": {"r²SCAN": 3.15, "PBEsol": 2.94, "RPBE": 2.66}}, "Al": {"set mainly, in r²SCAN at 300 °C, by the": "Al interstitial", "activation energy, eV": {"r²SCAN": 1.43, "PBEsol": 1.09, "RPBE": 1.1, "spread": "0.35 eV, or 29% of their mean size"}, "r²SCAN prefactor, cm²/s": 0.01, "r²SCAN activation volume, in atoms' volumes": -0.53, "log10 of D, in cm²/s": {"100 °C": {"r²SCAN": -21.2, "PBEsol": -17.1, "RPBE": -16.7, "spread": 4.5}, "300 °C": {"r²SCAN": -14.5, "PBEsol": -11.8, "RPBE": -11.5, "spread": 3.0}, "400 °C": {"r²SCAN": -12.6, "PBEsol": -10.4, "RPBE": -10.1, "spread": 2.5}}}, "Pd": {"set mainly, in r²SCAN at 300 °C, by the": "Pd interstitial", "activation energy, eV": {"r²SCAN": 2.99, "PBEsol": 2.91, "RPBE": 2.64, "spread": "0.35 eV, or 12% of their mean size"}, "r²SCAN prefactor, cm²/s": 4.0, "r²SCAN activation volume, in atoms' volumes": -0.05, "log10 of D, in cm²/s": {"100 °C": {"r²SCAN": -38.2, "PBEsol": -35.4, "RPBE": -32.7, "spread": 5.5}, "300 °C": {"r²SCAN": -25.7, "PBEsol": -23.4, "RPBE": -21.5, "spread": 4.2}, "400 °C": {"r²SCAN": -21.7, "PBEsol": -19.5, "RPBE": -18.0, "spread": 3.7}}}, "whole formula units": {"set mainly, in r²SCAN at 300 °C, by the": "Pd interstitial", "activation energy, eV": {"r²SCAN": 2.99, "PBEsol": 2.91, "RPBE": 2.64, "spread": "0.35 eV, or 12% of their mean size"}, "r²SCAN prefactor, cm²/s": 10.0, "r²SCAN activation volume, in atoms' volumes": -0.05, "log10 of D, in cm²/s": {"100 °C": {"r²SCAN": -37.8, "PBEsol": -35.0, "RPBE": -32.3, "spread": 5.5}, "300 °C": {"r²SCAN": -25.3, "PBEsol": -23.0, "RPBE": -21.1, "spread": 4.2}, "400 °C": {"r²SCAN": -21.3, "PBEsol": -19.1, "RPBE": -17.6, "spread": 3.7}}}}, "along c": {"each carrier's activation energy at its limiting saddle, eV": {"Al vacancy": {"r²SCAN": 3.39, "PBEsol": 3.35, "RPBE": 2.92}, "Pd vacancy": {"r²SCAN": 3.16, "PBEsol": 2.98, "RPBE": 2.72}, "Al antisite with a vacancy": {"r²SCAN": 3.16, "PBEsol": 2.87, "RPBE": 2.68}, "Pd antisite with a vacancy": {"r²SCAN": 6.16, "PBEsol": 6.25, "RPBE": 5.34}, "divacancy": {"r²SCAN": 4.25, "PBEsol": 4.06, "RPBE": 3.64}, "Al interstitial": {"r²SCAN": 0.96, "PBEsol": 0.67, "RPBE": 0.75}, "Pd interstitial": {"r²SCAN": 4.76, "PBEsol": 4.41, "RPBE": 4.05}}, "Al": {"set mainly, in r²SCAN at 300 °C, by the": "Al interstitial", "activation energy, eV": {"r²SCAN": 0.96, "PBEsol": 0.67, "RPBE": 0.75, "spread": "0.30 eV, or 37% of their mean size"}, "r²SCAN prefactor, cm²/s": 0.005, "r²SCAN activation volume, in atoms' volumes": -0.58, "log10 of D, in cm²/s": {"100 °C": {"r²SCAN": -15.3, "PBEsol": -11.9, "RPBE": -12.5, "spread": 3.4}, "300 °C": {"r²SCAN": -10.8, "PBEsol": -8.6, "RPBE": -8.9, "spread": 2.2}, "400 °C": {"r²SCAN": -9.5, "PBEsol": -7.7, "RPBE": -8.0, "spread": 1.8}}}, "Pd": {"set mainly, in r²SCAN at 300 °C, by the": "Pd vacancy", "activation energy, eV": {"r²SCAN": 3.16, "PBEsol": 2.98, "RPBE": 2.72, "spread": "0.44 eV, or 15% of their mean size"}, "r²SCAN prefactor, cm²/s": 0.04, "r²SCAN activation volume, in atoms' volumes": 1.03, "log10 of D, in cm²/s": {"100 °C": {"r²SCAN": -44.2, "PBEsol": -42.5, "RPBE": -38.3, "spread": 5.9}, "300 °C": {"r²SCAN": -29.2, "PBEsol": -28.2, "RPBE": -25.4, "spread": 3.8}, "400 °C": {"r²SCAN": -25.1, "PBEsol": -24.4, "RPBE": -21.9, "spread": 3.2}}}, "whole formula units": {"set mainly, in r²SCAN at 300 °C, by the": "Pd vacancy", "activation energy, eV": {"r²SCAN": 3.16, "PBEsol": 2.98, "RPBE": 2.72, "spread": "0.44 eV, or 15% of their mean size"}, "r²SCAN prefactor, cm²/s": 0.09, "r²SCAN activation volume, in atoms' volumes": 1.03, "log10 of D, in cm²/s": {"100 °C": {"r²SCAN": -43.8, "PBEsol": -42.1, "RPBE": -37.9, "spread": 5.9}, "300 °C": {"r²SCAN": -28.8, "PBEsol": -27.8, "RPBE": -25.0, "spread": 3.8}, "400 °C": {"r²SCAN": -24.7, "PBEsol": -24.0, "RPBE": -21.5, "spread": 3.2}}}}}, "0.2 at.% more Pd": {"in the basal plane": {"each carrier's activation energy at its limiting saddle, eV": {"Al vacancy": {"r²SCAN": 2.72, "PBEsol": 2.78, "RPBE": 2.34}, "Pd vacancy": {"r²SCAN": 3.78, "PBEsol": 3.44, "RPBE": 3.2}, "Al antisite with a vacancy": {"r²SCAN": 5.03, "PBEsol": 4.38, "RPBE": 4.21}, "Pd antisite with a vacancy": {"r²SCAN": 4.0, "PBEsol": 4.28, "RPBE": 3.47}, "divacancy": {"r²SCAN": 4.3, "PBEsol": 4.13, "RPBE": 3.61}, "Al interstitial": {"r²SCAN": 2.07, "PBEsol": 1.65, "RPBE": 1.63}, "Pd interstitial": {"r²SCAN": 2.2, "PBEsol": 2.09, "RPBE": 1.86}}, "Al": {"set mainly, in r²SCAN at 300 °C, by the": "Al interstitial", "activation energy, eV": {"r²SCAN": 2.07, "PBEsol": 1.65, "RPBE": 1.63, "spread": "0.44 eV, or 25% of their mean size"}, "r²SCAN prefactor, cm²/s": 20.0, "r²SCAN activation volume, in atoms' volumes": -0.87, "log10 of D, in cm²/s": {"100 °C": {"r²SCAN": -26.7, "PBEsol": -21.1, "RPBE": -20.8, "spread": 5.9}, "300 °C": {"r²SCAN": -16.9, "PBEsol": -13.3, "RPBE": -13.1, "spread": 3.8}, "400 °C": {"r²SCAN": -14.2, "PBEsol": -11.2, "RPBE": -11.0, "spread": 3.2}}}, "Pd": {"set mainly, in r²SCAN at 300 °C, by the": "Pd interstitial", "activation energy, eV": {"r²SCAN": 2.2, "PBEsol": 2.1, "RPBE": 1.87, "spread": "0.33 eV, or 16% of their mean size"}, "r²SCAN prefactor, cm²/s": 0.002, "r²SCAN activation volume, in atoms' volumes": 0.23, "log10 of D, in cm²/s": {"100 °C": {"r²SCAN": -32.5, "PBEsol": -31.0, "RPBE": -28.0, "spread": 4.5}, "300 °C": {"r²SCAN": -22.1, "PBEsol": -21.1, "RPBE": -19.2, "spread": 2.9}, "400 °C": {"r²SCAN": -19.3, "PBEsol": -18.4, "RPBE": -16.7, "spread": 2.6}}}, "whole formula units": {"set mainly, in r²SCAN at 300 °C, by the": "Pd interstitial", "activation energy, eV": {"r²SCAN": 2.2, "PBEsol": 2.1, "RPBE": 1.87, "spread": "0.33 eV, or 16% of their mean size"}, "r²SCAN prefactor, cm²/s": 0.004, "r²SCAN activation volume, in atoms' volumes": 0.23, "log10 of D, in cm²/s": {"100 °C": {"r²SCAN": -32.1, "PBEsol": -30.6, "RPBE": -27.6, "spread": 4.5}, "300 °C": {"r²SCAN": -21.7, "PBEsol": -20.7, "RPBE": -18.8, "spread": 2.9}, "400 °C": {"r²SCAN": -18.9, "PBEsol": -18.0, "RPBE": -16.4, "spread": 2.5}}}}, "along c": {"each carrier's activation energy at its limiting saddle, eV": {"Al vacancy": {"r²SCAN": 2.76, "PBEsol": 2.78, "RPBE": 2.39}, "Pd vacancy": {"r²SCAN": 4.11, "PBEsol": 3.82, "RPBE": 3.52}, "Al antisite with a vacancy": {"r²SCAN": 5.69, "PBEsol": 5.12, "RPBE": 4.82}, "Pd antisite with a vacancy": {"r²SCAN": 3.94, "PBEsol": 4.28, "RPBE": 3.47}, "divacancy": {"r²SCAN": 4.57, "PBEsol": 4.34, "RPBE": 3.91}, "Al interstitial": {"r²SCAN": 1.6, "PBEsol": 1.23, "RPBE": 1.28}, "Pd interstitial": {"r²SCAN": 3.81, "PBEsol": 3.57, "RPBE": 3.25}}, "Al": {"set mainly, in r²SCAN at 300 °C, by the": "Al interstitial", "activation energy, eV": {"r²SCAN": 1.6, "PBEsol": 1.23, "RPBE": 1.28, "spread": "0.37 eV, or 27% of their mean size"}, "r²SCAN prefactor, cm²/s": 6.0, "r²SCAN activation volume, in atoms' volumes": -0.92, "log10 of D, in cm²/s": {"100 °C": {"r²SCAN": -20.8, "PBEsol": -15.9, "RPBE": -16.5, "spread": 4.9}, "300 °C": {"r²SCAN": -13.2, "PBEsol": -10.1, "RPBE": -10.5, "spread": 3.1}, "400 °C": {"r²SCAN": -11.2, "PBEsol": -8.5, "RPBE": -8.8, "spread": 2.7}}}, "Pd": {"set mainly, in r²SCAN at 300 °C, by the": "Pd vacancy", "activation energy, eV": {"r²SCAN": 4.08, "PBEsol": 3.8, "RPBE": 3.5, "spread": "0.58 eV, or 15% of their mean size"}, "r²SCAN prefactor, cm²/s": 900.0, "r²SCAN activation volume, in atoms' volumes": 0.51, "log10 of D, in cm²/s": {"100 °C": {"r²SCAN": -51.7, "PBEsol": -48.2, "RPBE": -44.0, "spread": 7.7}, "300 °C": {"r²SCAN": -32.9, "PBEsol": -30.4, "RPBE": -27.7, "spread": 5.2}, "400 °C": {"r²SCAN": -27.6, "PBEsol": -25.5, "RPBE": -23.2, "spread": 4.4}}}, "whole formula units": {"set mainly, in r²SCAN at 300 °C, by the": "Pd vacancy", "activation energy, eV": {"r²SCAN": 4.08, "PBEsol": 3.8, "RPBE": 3.5, "spread": "0.58 eV, or 15% of their mean size"}, "r²SCAN prefactor, cm²/s": 2000.0, "r²SCAN activation volume, in atoms' volumes": 0.51, "log10 of D, in cm²/s": {"100 °C": {"r²SCAN": -51.3, "PBEsol": -47.8, "RPBE": -43.6, "spread": 7.7}, "300 °C": {"r²SCAN": -32.5, "PBEsol": -30.0, "RPBE": -27.3, "spread": 5.2}, "400 °C": {"r²SCAN": -27.2, "PBEsol": -25.1, "RPBE": -22.8, "spread": 4.4}}}}}}, "for reference, copper, calculated alike": {"set mainly, in r²SCAN at 300 °C, by the": "Cu vacancy", "activation energy, eV": {"r²SCAN": 1.96, "PBEsol": 2.07, "RPBE": 1.68, "spread": "0.39 eV, or 20% of their mean size"}, "r²SCAN prefactor, cm²/s": 0.05, "r²SCAN activation volume, in atoms' volumes": 0.83, "log10 of D, in cm²/s": {"100 °C": {"r²SCAN": -27.8, "PBEsol": -29.3, "RPBE": -24.1, "spread": 5.2}, "300 °C": {"r²SCAN": -18.6, "PBEsol": -19.5, "RPBE": -16.1, "spread": 3.4}, "400 °C": {"r²SCAN": -16.0, "PBEsol": -16.8, "RPBE": -13.9, "spread": 2.9}}}, "doubts": ["Some of these results are doubtful; see the notes after them."], "notes_on_the_results": {"doubts": ["For the Al antisite with a vacancy: The potential's search left paths untried or unsettled that might be lower.", "For the Pd antisite with a vacancy: The potential's search left paths untried or unsettled that might be lower.", "For the divacancy: The potential's search left paths untried or unsettled that might be lower along c. One of its main hops, in some method, has a prefactor that is about a hundredfold or more from our hops' median. We haven't tested whether the harmonic approximation holds there, so what it carries may be far off."]}}